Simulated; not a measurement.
{"series": "Selective deposition: MoCl₅ [molybdenum pentachloride] on a layer of each inhibitor on bare Ru(0001)", "what_changes": "the inhibitor", "about": "These values are gathered from the members' own records, and the series may have further members that aren't given here. A pair of members is compared in the methods that have both. The methods disagree on it if two put it in opposite orders, each by more than any stated margin, and it's otherwise too close to tell if one is within that margin. Signs are counted likewise. A percentage is null where the mean size is within the margin. Agreement between methods doesn't show that they're right.", "quantities": [{"quantity": "the whole precursor's adsorption energy on the full layer, in eV", "methods_and_checks": ["Plane-wave PAW DFT on slabs in the DFT code. Learned potentials proposed the structures, r²SCAN+rVV10 converged them, and any other method is a single point on those. Energies have no zero-point terms. Each member has the fastest of its searched reactions, by transition-state theory at 250 °C and 10 Pa, so the sort can change along the series. A product can fall back until its by-product leaves, or until a further step uses it up, which is assumed to take a second. An H atom that splits off an arriving molecule on a metal is assumed not to return. The layer is one packing in a small periodic cell, on an ideal slab, and a missing molecule repeats in every cell. A real layer has a range of gaps, and boundaries and dirt, and can spread aside to make room. A co-reactant can also change it, as by hydrolysing a silane's remaining ligands. So these numbers don't say whether a real film grows. No barrier in a layer has been checked against a measurement. Forty cases on layers were searched again, from another seed and with twice the effort. In r²SCAN+rVV10, 76 bound states moved by 0.06 eV on average (5% of the binding), and three were lower by 0.2 to 0.9 eV. 126 reactions' tops moved by 0.15 eV (13% of their mean distance from the gas's level): 12 were lower by 0.2 to 1.3 eV, and 14 higher by 0.2 to 1.0. So the fastest rate at 250 °C moved over a hundredfold on 17 of 75 faces. Both searches share their potentials and their rules for sites, and can miss the same path. These are calculated steps on ideal slabs, and no forecast of whether or where a film grows, even where the methods agree. A rule that we built on such steps called 22 of 50 published cases of selective deposition rightly (44%), where always saying “no selectivity” gets 25."], "members": [{"member": "AcOH [acetic acid]", "note": "It's held by a transfer of charge, with no bond, and so this depends on its coverage.", "r²SCAN+rVV10": -1.66, "rev-vdW-DF2": -1.35, "optB88-vdW": -1.56}, {"member": "BuSH [butanethiol]", "note": "It's held by a transfer of charge, with no bond, and so this depends on its coverage.", "r²SCAN+rVV10": -1.62, "rev-vdW-DF2": -1.33, "optB88-vdW": -1.54}, {"member": "EtOH [ethanol]", "note": "It binds more strongly beyond a barrier to its entry. It's held by a transfer of charge, with no bond, and so this depends on its coverage.", "r²SCAN+rVV10": -1.75, "rev-vdW-DF2": -1.43, "optB88-vdW": -1.66}, {"member": "Hacac [acetylacetone (enol)]", "note": "It binds more strongly beyond a barrier to its entry. It's held by a transfer of charge, with no bond, and so this depends on its coverage.", "r²SCAN+rVV10": -2.03, "rev-vdW-DF2": -1.52, "optB88-vdW": -1.78}, {"member": "Si(nPr)(OMe)₃ [trimethoxy(propyl)silane]", "r²SCAN+rVV10": -4.59, "rev-vdW-DF2": -3.72, "optB88-vdW": -3.71}, {"member": "SiMe₂(NMe₂)₂ [bis(dimethylamino)dimethylsilane]", "note": "It's held by a transfer of charge, with no bond, and so this depends on its coverage.", "r²SCAN+rVV10": -2.35, "rev-vdW-DF2": -1.82, "optB88-vdW": -2.06}, {"member": "SiMe₃(NMe₂) [(dimethylamino)trimethylsilane]", "r²SCAN+rVV10": -5.16, "rev-vdW-DF2": -4.51, "optB88-vdW": -4.55}, {"member": "aniline", "r²SCAN+rVV10": -4.34, "rev-vdW-DF2": -3.86, "optB88-vdW": -4.08}, {"member": "butanal", "note": "It binds more strongly beyond a barrier to its entry. It's held by a transfer of charge, with no bond, and so this depends on its coverage.", "r²SCAN+rVV10": -1.47, "rev-vdW-DF2": -1.14, "optB88-vdW": -1.36}, {"member": "hexyne [3-hexyne]", "note": "It's held by a transfer of charge, with no bond, and so this depends on its coverage.", "r²SCAN+rVV10": -1.66, "rev-vdW-DF2": -1.28, "optB88-vdW": -1.54}, {"member": "pyridine", "note": "It's held by a transfer of charge, with no bond, and so this depends on its coverage.", "r²SCAN+rVV10": -2.28, "rev-vdW-DF2": -1.83, "optB88-vdW": -2.08}]}, {"quantity": "the energy of the fastest reaction's top on the full layer, from the reactants, in eV", "methods_and_checks": ["Plane-wave PAW DFT on slabs in the DFT code. Learned potentials proposed the structures, r²SCAN+rVV10 converged them, and any other method is a single point on those. Energies have no zero-point terms. Each member has the fastest of its searched reactions, by transition-state theory at 250 °C and 10 Pa, so the sort can change along the series. A product can fall back until its by-product leaves, or until a further step uses it up, which is assumed to take a second. An H atom that splits off an arriving molecule on a metal is assumed not to return. The layer is one packing in a small periodic cell, on an ideal slab, and a missing molecule repeats in every cell. A real layer has a range of gaps, and boundaries and dirt, and can spread aside to make room. A co-reactant can also change it, as by hydrolysing a silane's remaining ligands. So these numbers don't say whether a real film grows. No barrier in a layer has been checked against a measurement. Forty cases on layers were searched again, from another seed and with twice the effort. In r²SCAN+rVV10, 76 bound states moved by 0.06 eV on average (5% of the binding), and three were lower by 0.2 to 0.9 eV. 126 reactions' tops moved by 0.15 eV (13% of their mean distance from the gas's level): 12 were lower by 0.2 to 1.3 eV, and 14 higher by 0.2 to 1.0. So the fastest rate at 250 °C moved over a hundredfold on 17 of 75 faces. Both searches share their potentials and their rules for sites, and can miss the same path. These are calculated steps on ideal slabs, and no forecast of whether or where a film grows, even where the methods agree. A rule that we built on such steps called 22 of 50 published cases of selective deposition rightly (44%), where always saying “no selectivity” gets 25."], "members": [{"member": "AcOH [acetic acid]", "note": "MoCl₅ → MoCl₄* + Cl*. Its product has a MoCl₄ with no bond to the face or the layer. Whether that would stay wasn't calculated. Somewhere on its path inhibitors have moved across the face, with no barrier calculated for that.", "r²SCAN+rVV10": 0.56, "rev-vdW-DF2": 1.0, "optB88-vdW": 0.81}, {"member": "BuSH [butanethiol]", "note": "MoCl₅ → MoCl₄* + Cl*. Its top is a constrained structure, and no saddle. Somewhere on its path inhibitors have moved across the face, with no barrier calculated for that.", "r²SCAN+rVV10": 0.31, "rev-vdW-DF2": 1.35, "optB88-vdW": 1.1}, {"member": "EtOH [ethanol]", "note": "MoCl₅ → MoCl₅*, between the inhibitors. Its top is a constrained structure, and no saddle. Somewhere on its path inhibitors have moved across the face, with no barrier calculated for that.", "r²SCAN+rVV10": -1.53, "rev-vdW-DF2": -1.1, "optB88-vdW": -1.31}, {"member": "Hacac [acetylacetone (enol)]", "note": "[C₅H₇O₂]* + MoCl₅ → Cl* + [C₅H₇O₂]MoCl₄*, where the inhibitor's group is in square brackets. Its top is a constrained structure, and no saddle.", "r²SCAN+rVV10": -1.59, "rev-vdW-DF2": -0.97, "optB88-vdW": -1.24}, {"member": "Si(nPr)(OMe)₃ [trimethoxy(propyl)silane]", "note": "MoCl₅ → MoCl₄* + Cl*. Somewhere on its path inhibitors have moved across the face, with no barrier calculated for that.", "r²SCAN+rVV10": -4.48, "rev-vdW-DF2": -3.61, "optB88-vdW": -3.69}, {"member": "SiMe₂(NMe₂)₂ [bis(dimethylamino)dimethylsilane]", "note": "MoCl₅ → MoCl₄* + Cl*. Somewhere on its path inhibitors have moved across the face, with no barrier calculated for that.", "r²SCAN+rVV10": -4.65, "rev-vdW-DF2": -3.91, "optB88-vdW": -3.87}, {"member": "SiMe₃(NMe₂) [(dimethylamino)trimethylsilane]", "note": "MoCl₅ → MoCl₄* + Cl*. Somewhere on its path inhibitors have moved across the face, with no barrier calculated for that.", "r²SCAN+rVV10": -5.05, "rev-vdW-DF2": -4.39, "optB88-vdW": -4.45}, {"member": "aniline", "note": "MoCl₅ → MoCl₄* + Cl*, where the product has changes beyond this equation (2 more Cl parted from the Mo). Somewhere on its path inhibitors have moved across the face, with no barrier calculated for that. Somewhere on its path other bonds changed too, or an inhibitor was pushed up.", "r²SCAN+rVV10": -4.42, "rev-vdW-DF2": -3.82, "optB88-vdW": -4.03}, {"member": "butanal", "note": "[C₄H₇O]* + MoCl₅ → Cl* + [C₄H₇O]MoCl₄*, where the inhibitor's group is in square brackets. Its top is a constrained structure, and no saddle.", "r²SCAN+rVV10": -1.43, "rev-vdW-DF2": -0.96, "optB88-vdW": -1.18}, {"member": "hexyne [3-hexyne]", "note": "MoCl₅ → MoCl₄* + Cl*. Its product has a MoCl₄ with no bond to the face or the layer. Whether that would stay wasn't calculated.", "r²SCAN+rVV10": -1.15, "rev-vdW-DF2": -0.55, "optB88-vdW": -0.8}, {"member": "pyridine", "note": "MoCl₅ → MoCl₄* + Cl*. Its product has a MoCl₄ with no bond to the face or the layer. Whether that would stay wasn't calculated. Somewhere on its path inhibitors have moved across the face, with no barrier calculated for that.", "r²SCAN+rVV10": -0.43, "rev-vdW-DF2": 0.18, "optB88-vdW": -0.02}]}, {"quantity": "the whole precursor's adsorption energy on the layer with one molecule missing, in eV", "methods_and_checks": ["Plane-wave PAW DFT on slabs in the DFT code. Learned potentials proposed the structures, r²SCAN+rVV10 converged them, and any other method is a single point on those. Energies have no zero-point terms. Each member has the fastest of its searched reactions, by transition-state theory at 250 °C and 10 Pa, so the sort can change along the series. A product can fall back until its by-product leaves, or until a further step uses it up, which is assumed to take a second. An H atom that splits off an arriving molecule on a metal is assumed not to return. The layer is one packing in a small periodic cell, on an ideal slab, and a missing molecule repeats in every cell. A real layer has a range of gaps, and boundaries and dirt, and can spread aside to make room. A co-reactant can also change it, as by hydrolysing a silane's remaining ligands. So these numbers don't say whether a real film grows. No barrier in a layer has been checked against a measurement. Forty cases on layers were searched again, from another seed and with twice the effort. In r²SCAN+rVV10, 76 bound states moved by 0.06 eV on average (5% of the binding), and three were lower by 0.2 to 0.9 eV. 126 reactions' tops moved by 0.15 eV (13% of their mean distance from the gas's level): 12 were lower by 0.2 to 1.3 eV, and 14 higher by 0.2 to 1.0. So the fastest rate at 250 °C moved over a hundredfold on 17 of 75 faces. Both searches share their potentials and their rules for sites, and can miss the same path. These are calculated steps on ideal slabs, and no forecast of whether or where a film grows, even where the methods agree. A rule that we built on such steps called 22 of 50 published cases of selective deposition rightly (44%), where always saying “no selectivity” gets 25."], "members": [{"member": "AcOH [acetic acid]", "note": "It's held by a transfer of charge, with no bond, and so this depends on its coverage.", "r²SCAN+rVV10": -1.88, "rev-vdW-DF2": -1.49, "optB88-vdW": -1.73}, {"member": "BuSH [butanethiol]", "note": "It binds more strongly beyond a barrier to its entry. It's held by a transfer of charge, with no bond, and so this depends on its coverage.", "r²SCAN+rVV10": -2.11, "rev-vdW-DF2": -1.66, "optB88-vdW": -1.95}, {"member": "EtOH [ethanol]", "r²SCAN+rVV10": -4.93, "rev-vdW-DF2": -4.15, "optB88-vdW": -4.25}, {"member": "Hacac [acetylacetone (enol)]", "r²SCAN+rVV10": -3.64, "rev-vdW-DF2": -2.65, "optB88-vdW": -2.75}, {"member": "Si(nPr)(OMe)₃ [trimethoxy(propyl)silane]", "r²SCAN+rVV10": -6.24, "rev-vdW-DF2": -5.45, "optB88-vdW": -5.41}, {"member": "SiMe₂(NMe₂)₂ [bis(dimethylamino)dimethylsilane]", "r²SCAN+rVV10": -6.2, "rev-vdW-DF2": -5.36, "optB88-vdW": -5.28}, {"member": "SiMe₃(NMe₂) [(dimethylamino)trimethylsilane]", "r²SCAN+rVV10": -6.14, "rev-vdW-DF2": -5.38, "optB88-vdW": -5.37}, {"member": "aniline", "r²SCAN+rVV10": -6.19, "rev-vdW-DF2": -5.45, "optB88-vdW": -5.38}, {"member": "butanal", "r²SCAN+rVV10": -4.31, "rev-vdW-DF2": -3.63, "optB88-vdW": -3.72}, {"member": "hexyne [3-hexyne]", "r²SCAN+rVV10": -2.78, "rev-vdW-DF2": -2.14, "optB88-vdW": -2.2}, {"member": "pyridine", "note": "It binds more strongly beyond a barrier to its entry. It's held by a transfer of charge, with no bond, and so this depends on its coverage.", "r²SCAN+rVV10": -2.16, "rev-vdW-DF2": -1.7, "optB88-vdW": -1.92}]}, {"quantity": "the energy of the fastest reaction's top on the layer with one molecule missing, from the reactants, in eV", "methods_and_checks": ["Plane-wave PAW DFT on slabs in the DFT code. Learned potentials proposed the structures, r²SCAN+rVV10 converged them, and any other method is a single point on those. Energies have no zero-point terms. Each member has the fastest of its searched reactions, by transition-state theory at 250 °C and 10 Pa, so the sort can change along the series. A product can fall back until its by-product leaves, or until a further step uses it up, which is assumed to take a second. An H atom that splits off an arriving molecule on a metal is assumed not to return. The layer is one packing in a small periodic cell, on an ideal slab, and a missing molecule repeats in every cell. A real layer has a range of gaps, and boundaries and dirt, and can spread aside to make room. A co-reactant can also change it, as by hydrolysing a silane's remaining ligands. So these numbers don't say whether a real film grows. No barrier in a layer has been checked against a measurement. Forty cases on layers were searched again, from another seed and with twice the effort. In r²SCAN+rVV10, 76 bound states moved by 0.06 eV on average (5% of the binding), and three were lower by 0.2 to 0.9 eV. 126 reactions' tops moved by 0.15 eV (13% of their mean distance from the gas's level): 12 were lower by 0.2 to 1.3 eV, and 14 higher by 0.2 to 1.0. So the fastest rate at 250 °C moved over a hundredfold on 17 of 75 faces. Both searches share their potentials and their rules for sites, and can miss the same path. These are calculated steps on ideal slabs, and no forecast of whether or where a film grows, even where the methods agree. A rule that we built on such steps called 22 of 50 published cases of selective deposition rightly (44%), where always saying “no selectivity” gets 25."], "members": [{"member": "AcOH [acetic acid]", "note": "MoCl₅ → MoCl₄* + Cl*. Its top is a constrained structure, and no saddle. Somewhere on its path inhibitors have moved across the face, with no barrier calculated for that.", "r²SCAN+rVV10": -1.41, "rev-vdW-DF2": -0.71, "optB88-vdW": -0.97}, {"member": "BuSH [butanethiol]", "note": "MoCl₅ → MoCl₅*, between the inhibitors. Its top is a constrained structure, and no saddle. Somewhere on its path inhibitors have moved across the face, with no barrier calculated for that.", "r²SCAN+rVV10": -1.76, "rev-vdW-DF2": -1.23, "optB88-vdW": -1.6}, {"member": "EtOH [ethanol]", "note": "MoCl₅ → MoCl₄* + Cl*. Somewhere on its path inhibitors have moved across the face, with no barrier calculated for that.", "r²SCAN+rVV10": -4.48, "rev-vdW-DF2": -3.59, "optB88-vdW": -3.71}, {"member": "Hacac [acetylacetone (enol)]", "note": "MoCl₅ → MoCl₄* + Cl*.", "r²SCAN+rVV10": -4.62, "rev-vdW-DF2": -4.1, "optB88-vdW": -4.06}, {"member": "Si(nPr)(OMe)₃ [trimethoxy(propyl)silane]", "note": "MoCl₅ → MoCl₄* + Cl*, where the product has changes beyond this equation (1 more Cl parted from the Mo). Somewhere on its path other bonds changed too, or an inhibitor was pushed up.", "r²SCAN+rVV10": -6.06, "rev-vdW-DF2": -5.28, "optB88-vdW": -5.28}, {"member": "SiMe₂(NMe₂)₂ [bis(dimethylamino)dimethylsilane]", "note": "MoCl₅ → MoCl₄* + Cl*.", "r²SCAN+rVV10": -6.08, "rev-vdW-DF2": -5.25, "optB88-vdW": -5.21}, {"member": "SiMe₃(NMe₂) [(dimethylamino)trimethylsilane]", "note": "MoCl₅ → MoCl₄* + Cl*, where the product has changes beyond this equation (1 more Cl parted from the Mo). Somewhere on its path other bonds changed too, or an inhibitor was pushed up.", "rev-vdW-DF2": -4.86, "optB88-vdW": -4.94}, {"member": "aniline", "note": "MoCl₅ → MoCl₄* + Cl*. Somewhere on its path other bonds changed too, or an inhibitor was pushed up.", "r²SCAN+rVV10": -6.01, "rev-vdW-DF2": -5.34, "optB88-vdW": -5.24}, {"member": "butanal", "note": "MoCl₅ → MoCl₄* + Cl*. Its top is a constrained structure, and no saddle. Somewhere on its path inhibitors have moved across the face, with no barrier calculated for that.", "r²SCAN+rVV10": -4.19, "rev-vdW-DF2": -3.45, "optB88-vdW": -3.54}, {"member": "hexyne [3-hexyne]", "note": "MoCl₅ → MoCl₄* + Cl*.", "r²SCAN+rVV10": -2.25, "rev-vdW-DF2": -1.65, "optB88-vdW": -1.63}, {"member": "pyridine", "note": "MoCl₅ → MoCl₅*, between the inhibitors. Its top is a constrained structure, and no saddle. Somewhere on its path inhibitors have moved across the face, with no barrier calculated for that.", "r²SCAN+rVV10": -2.0, "rev-vdW-DF2": -1.41, "optB88-vdW": -1.67}]}]}